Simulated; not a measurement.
{"material": "Fd-3m Ge(110) on Pnma MoO₃(100)", "family": "junctions of semiconductors and insulators", "design": {"substrate": "MoO3", "film": "Ge", "fit": 1}, "method": "One abrupt interface between two stoichiometric slabs in vacuum, at 0 K, with the film strained to the substrate. Indices are on the axes of each space group's standard setting. Each crystal was relaxed beforehand in r²SCAN+rVV10 in VASP. The learned potential PET-MAD ranked its faces and endings, and with D3 chose the arrangement, and but for magnetic metals and some other magnets set the film's thinning and inner displacements and each slab's far face, which DFT holds as they are. r²SCAN+rVV10 in our DFT code (PAW, 480 eV, dipole correction) relaxed up to 6 Å on each side of the interface, and the same atoms of each slab alone, for up to three pairs of endings. The values are those of the pair with the highest work of separation less the cost of its two cuts, which is the potential's less what the bare slabs gain in DFT. Band edges are those of the unstrained bulk crystals in HSE06, plus any spin–orbit shift from r²SCAN in VASP, lined up by the atoms' potentials in each slab's middle, and followed to the interface along any field there.", "check_against_measurements": {"summary": "The valence offsets were compared with published measurements on 103 pairs, whatever face was measured, and the conduction offsets on 40, many of them derived from measured gaps. They were 0.91 and 0.93 eV off (root mean square). Half of the valence offsets were within 0.38 eV, but 19 missed by over 1 eV, and the worst by 3.9 eV. Sorted afterwards, those with a face that is said to be made neutral by a partly filled plane, or with a warning of a field, did no better than predicting no change, and those with a gap of over 6 eV were about 1.2 eV off. The work and the dipole are unchecked. About a fifth of the library was added after this comparison: most of its magnets, ordered alloys and semimetals, every crystal of over 24 atoms, and those with Pr, Nd or a noble gas.", "properties": {"valence offset": {"bar": "missed, with a mean error in a change of 0.92 eV, against a bar of 0.35 and 1.76 for predicting no change", "least_change_taken_as_resolved": "0.95 eV"}, "conduction offset": {"bar": "missed, with a mean error in a change of 0.70 eV, against a bar of 0.35 and 1.42 for predicting no change", "least_change_taken_as_resolved": "0.95 eV"}}}, "known_limit": "Our DFT code often warns that a k-mesh, which is shifted off Γ, lacks the crystal's symmetry. For 107 bulk crystals with that warning, the HSE06 gaps were within 0.1 eV of VASP's. Its effect on the slabs is untested.", "warnings": ["Nothing tests how far the two crystals would react in time, or whether this interface could be grown. Other faces, endings or oxygen contents can give very different values."], "caution": "Some of these results are doubtful; see the notes after them.", "substrate": {"formula": "MoO3", "space_group": "Pnma", "lattice_lengths_A": [13.616, 3.687, 3.901], "face": "(100)", "cells_in_the_ending": 1, "outer_planes_before_relaxing": "O, MoO at 1.8 Å, O at 2.2 Å", "on_the_relaxed_bare_face": "each element's outermost atom lies at a depth of 0.0 Å for O and 1.7 Å for Mo", "hse06_gap_eV": 3.2, "r2scan_rvv10_gap_without_spin_orbit_coupling_eV": 2.25, "spin_orbit_coupling_included": true, "bare_ionisation_energy_eV": 9.53, "bare_electron_affinity_eV": 6.32}, "film": {"formula": "Ge", "space_group": "Fd-3m", "lattice_lengths_A": [5.658, 5.658, 5.658], "face": "(110)", "cells_in_the_ending": 1, "outer_planes_before_relaxing": "Ge₂, Ge₂ at 2.0 Å", "note": "The lattice lengths are the unstrained crystal's, and the bare levels the strained film's.", "hse06_gap_eV": 0.67, "r2scan_rvv10_gap_without_spin_orbit_coupling_eV": 0.44, "spin_orbit_coupling_included": true, "bare_ionisation_energy_eV": 4.58, "bare_electron_affinity_eV": 3.91}, "fit": "2 cells of Ge(110) on 3 of MoO₃(100), with [1-10] along [001], in 43.2 Å² and 120 atoms; the film is strained by −2.3% and −2.5% in the plane and +1.7% along its normal", "values": {"valence_offset_eV": 3.09, "conduction_offset_eV": 0.56, "work_of_separation_J_per_m2": 0.75, "shortest_distance_across_A": 1.83, "interface_dipole_eV": -1.85, "alignment": "staggered (type II), with the lower conduction edge in MoO₃ and the higher valence edge in Ge"}, "standard_errors": {"valence_offset_eV": 0.2, "conduction_offset_eV": 0.2, "interface_dipole_eV": 0.2}, "definitions": {"valence_offset_eV": "The film's valence edge less the substrate's.", "conduction_offset_eV": "The film's conduction edge less the substrate's.", "work_of_separation_J_per_m2": "The energy to part the interface into two relaxed slabs, with the film still strained.", "shortest_distance_across_A": "The shortest distance between an atom of the substrate and one of the film.", "interface_dipole_eV": "How far joining raises the film's levels against the substrate's, from where a common vacuum level puts them.", "standard_errors": "Rough allowances for tied endings, a field in a slab, charge in r²SCAN's bands or a semimetal's gap on the k-mesh. They aren't statistical, and leave out the method's own error."}, "search": ["the learned potential PET-MAD, with D3's dispersion, relaxed 32 placings, and has a work of separation of 0.86 J/m² for this one", "MoO₃ ends, before relaxing and in one cell of its face, in O, MoO at 1.8 Å, O at 2.2 Å", "Ge ends, before relaxing and in one cell of its face, in Ge₂, Ge₂ at 2.0 Å", "the far face of Ge, away from the interface, is capped with hydrogen, which the count of atoms includes"], "other_endings": [], "bonding": "shortest distance across 1.83 Å (Ge–O, the film's atom first); contacts within 1.17 times their covalent radii and 0.7 Å of both atoms' shortest: Ge–O 7.0 per nm² at 1.83–1.87 Å", "structure": {"cell_A": [[0.0, 3.901, 0.0], [-11.061, 0.0, 0.0], [0.0, 0.0, 56.0]], "symbols": "O Mo O O O O Mo O O Mo O O O O Mo O O Mo O O O O Mo O O Mo O O O O Mo O O Mo O O O O Mo O O Mo O O O O Mo O O Mo O O O O Mo O O Mo O O O O Mo O O Mo O O O O Mo O Ge Ge Ge Ge Ge Ge Ge Ge Ge Ge Ge Ge Ge Ge Ge Ge Ge Ge Ge Ge Ge Ge H H Ge Ge Ge Ge Ge Ge Ge Ge Ge Ge Ge Ge Ge Ge Ge Ge Ge Ge Ge Ge Ge Ge H H", "substrate_atoms": 72, "positions_from_the_learned_potential_A": [[-6.45, 0.11, 6.58], [-6.45, 0.28, 8.23], [-6.46, 2.02, 8.45], [-4.61, 3.89, 8.77], [-6.46, 0.0, 10.61], [-4.61, 1.88, 10.91], [-4.61, 3.61, 11.14], [-4.61, 3.77, 12.8], [-6.45, 1.82, 13.4], [-6.45, 1.65, 15.06], [-6.45, 3.82, 15.29], [-4.61, 1.95, 15.59], [-6.45, 1.95, 17.41], [-4.61, 0.08, 17.72], [-4.61, 2.25, 17.94], [-4.61, 2.08, 19.61], [-6.45, 0.13, 20.2], [-6.42, 0.28, 21.86], [-6.39, 2.05, 22.1], [-4.56, 0.01, 22.59], [-6.49, 0.06, 24.3], [-4.62, 1.86, 24.64], [-4.63, 3.6, 24.72], [-4.98, 3.72, 26.54], [-2.77, 0.11, 6.58], [-2.77, 0.28, 8.23], [-2.77, 2.02, 8.45], [-0.93, 3.89, 8.77], [-2.77, 0.0, 10.61], [-0.93, 1.88, 10.91], [-0.92, 3.61, 11.14], [-0.92, 3.77, 12.8], [-2.77, 1.82, 13.4], [-2.77, 1.65, 15.06], [-2.77, 3.82, 15.29], [-0.92, 1.95, 15.59], [-2.77, 1.95, 17.41], [-0.92, 0.08, 17.72], [-0.92, 2.25, 17.94], [-0.92, 2.08, 19.61], [-2.77, 0.13, 20.2], [-2.77, 0.27, 21.85], [-2.78, 2.03, 22.13], [-0.97, 0.01, 22.51], [-2.75, 3.83, 24.69], [-0.92, 1.83, 24.53], [-0.88, 3.56, 24.65], [-0.38, 3.7, 26.39], [-10.14, 0.11, 6.58], [-10.14, 0.28, 8.23], [-10.14, 2.02, 8.45], [-8.3, 3.89, 8.77], [-10.14, 0.0, 10.61], [-8.3, 1.88, 10.91], [-8.3, 3.61, 11.14], [-8.3, 3.77, 12.8], [-10.14, 1.82, 13.4], [-10.14, 1.65, 15.06], [-10.14, 3.82, 15.29], [-8.3, 1.95, 15.59], [-10.14, 1.95, 17.41], [-8.3, 0.08, 17.72], [-8.3, 2.25, 17.94], [-8.3, 2.08, 19.61], [-10.14, 0.13, 20.2], [-10.15, 0.3, 21.85], [-10.17, 2.06, 22.08], [-8.27, 0.13, 22.43], [-10.1, 0.06, 24.14], [-8.3, 2.16, 24.52], [-8.31, 0.43, 24.6], [-8.43, 0.38, 26.45], [-6.3, 3.31, 48.22], [-7.71, 1.35, 48.22], [-9.06, 1.35, 46.2], [-10.48, 3.3, 46.2], [-6.29, 3.3, 44.17], [-7.71, 1.35, 44.17], [-9.06, 1.35, 42.14], [-4.95, 3.3, 42.14], [-6.29, 3.3, 40.1], [-7.71, 1.35, 40.1], [-9.06, 1.35, 38.07], [-10.48, 3.3, 38.07], [-6.29, 3.3, 36.03], [-7.71, 1.35, 36.03], [-9.06, 1.35, 34.0], [-4.95, 3.3, 34.0], [-6.34, 3.31, 31.98], [-7.77, 1.36, 31.92], [-9.08, 1.38, 29.81], [-10.52, 3.34, 29.8], [-6.05, 3.18, 27.93], [-7.55, 1.17, 27.88], [-5.34, 3.3, 49.42], [-8.67, 1.35, 49.42], [-0.77, 3.31, 48.22], [-2.18, 1.35, 48.22], [-3.53, 1.35, 46.2], [-4.95, 3.3, 46.2], [-0.76, 3.3, 44.17], [-2.18, 1.35, 44.17], [-3.53, 1.35, 42.14], [-10.48, 3.3, 42.14], [-0.76, 3.3, 40.1], [-2.18, 1.35, 40.1], [-3.53, 1.35, 38.07], [-4.95, 3.3, 38.07], [-0.76, 3.3, 36.03], [-2.18, 1.35, 36.03], [-3.53, 1.35, 34.0], [-10.48, 3.3, 34.0], [-0.7, 3.29, 31.93], [-2.12, 1.33, 32.0], [-3.46, 1.33, 30.0], [-4.87, 3.26, 30.07], [-1.2, 3.46, 28.04], [-2.65, 1.5, 27.72], [-10.87, 3.3, 49.42], [-3.14, 1.35, 49.42]], "relaxed_positions_A": [[-6.45, 0.11, 6.58], [-6.45, 0.28, 8.23], [-6.46, 2.02, 8.45], [-4.61, 3.89, 8.77], [-6.46, 0.0, 10.61], [-4.61, 1.88, 10.91], [-4.61, 3.61, 11.14], [-4.61, 3.77, 12.8], [-6.45, 1.82, 13.4], [-6.45, 1.65, 15.06], [-6.45, 3.82, 15.29], [-4.61, 1.95, 15.59], [-6.45, 1.95, 17.41], [-4.61, 0.08, 17.72], [-4.61, 2.25, 17.94], [-4.61, 2.08, 19.61], [-6.45, 0.13, 20.2], [-6.44, -0.01, 21.87], [-6.4, 2.1, 22.09], [-4.57, 0.08, 22.62], [-6.52, 0.16, 24.26], [-4.64, 1.96, 24.67], [-4.63, 3.7, 24.73], [-4.95, 3.8, 26.56], [-2.77, 0.11, 6.58], [-2.77, 0.28, 8.23], [-2.77, 2.02, 8.45], [-0.93, 3.89, 8.77], [-2.77, 0.0, 10.61], [-0.93, 1.88, 10.91], [-0.92, 3.61, 11.14], [-0.92, 3.77, 12.8], [-2.77, 1.82, 13.4], [-2.77, 1.65, 15.06], [-2.77, 3.82, 15.29], [-0.92, 1.95, 15.59], [-2.77, 1.95, 17.41], [-0.92, 0.08, 17.72], [-0.92, 2.25, 17.94], [-0.92, 2.08, 19.61], [-2.77, 0.13, 20.2], [-2.77, 0.27, 21.86], [-2.79, 2.06, 22.11], [-0.98, 0.08, 22.53], [-2.76, 3.92, 24.71], [-0.92, 1.97, 24.58], [-0.88, 3.72, 24.69], [-0.38, 3.82, 26.42], [-10.14, 0.11, 6.58], [-10.14, 0.28, 8.23], [-10.14, 2.02, 8.45], [-8.3, 3.89, 8.77], [-10.14, 0.0, 10.61], [-8.3, 1.88, 10.91], [-8.3, 3.61, 11.14], [-8.3, 3.77, 12.8], [-10.14, 1.82, 13.4], [-10.14, 1.65, 15.06], [-10.14, 3.82, 15.29], [-8.3, 1.95, 15.59], [-10.14, 1.95, 17.41], [-8.3, 0.08, 17.72], [-8.3, 2.25, 17.94], [-8.3, 2.08, 19.61], [-10.14, 0.13, 20.2], [-10.14, -0.02, 21.86], [-10.16, 2.09, 22.08], [-8.28, 0.19, 22.42], [-10.09, 0.18, 24.13], [-8.31, 2.26, 24.59], [-8.32, 0.5, 24.65], [-8.41, 0.49, 26.48], [-6.28, 3.41, 48.21], [-7.69, 1.46, 48.21], [-9.04, 1.46, 46.19], [-10.46, 3.41, 46.19], [-6.27, 3.41, 44.16], [-7.69, 1.46, 44.16], [-9.04, 1.46, 42.13], [-4.93, 3.41, 42.13], [-6.27, 3.41, 40.09], [-7.69, 1.46, 40.09], [-9.04, 1.46, 38.06], [-10.46, 3.41, 38.06], [-6.27, 3.41, 36.02], [-7.69, 1.46, 36.02], [-9.04, 1.46, 33.99], [-4.93, 3.41, 33.99], [-6.33, 3.43, 31.99], [-7.74, 1.48, 31.92], [-9.06, 1.5, 29.84], [-10.51, 3.45, 29.81], [-6.04, 3.32, 27.94], [-7.52, 1.29, 27.92], [-5.32, 3.41, 49.41], [-8.65, 1.46, 49.42], [-0.75, 3.41, 48.21], [-2.16, 1.46, 48.21], [-3.51, 1.46, 46.19], [-4.93, 3.41, 46.19], [-0.74, 3.41, 44.16], [-2.16, 1.46, 44.16], [-3.51, 1.46, 42.13], [-10.46, 3.41, 42.13], [-0.74, 3.41, 40.09], [-2.16, 1.46, 40.09], [-3.51, 1.46, 38.06], [-4.93, 3.41, 38.06], [-0.74, 3.41, 36.02], [-2.16, 1.46, 36.02], [-3.51, 1.46, 33.99], [-10.46, 3.41, 33.99], [-0.69, 3.4, 31.93], [-2.11, 1.44, 32.0], [-3.44, 1.44, 29.99], [-4.85, 3.37, 30.09], [-1.2, 3.53, 28.08], [-2.62, 1.57, 27.71], [-10.85, 3.41, 49.41], [-3.12, 1.46, 49.42]], "largest_force_eV_per_A": 0.117}, "notes_on_the_results": {"warnings": ["Alone, the slab of Ge has states deep in its gap, as a face that isn't fully reconstructed does. Its bare levels, the dipole and the work may therefore be far from a real surface's, and so may the line-up where the crystals hardly bond.", "In r²SCAN's narrower gaps the two crystals' bands overlap, so charge that passes between them may make the offsets too small."]}, "run_times": ["structure search with the learned potential PET-MAD and D3 (120 atoms): 314 s on 16 vCPUs (AMD EPYC).", "r²SCAN+rVV10 potentials and edges of a bulk crystal in our DFT code, 2 runs (2 to 16 atoms): 3 to 6 s each on 16 vCPUs (AMD EPYC).", "HSE06 band edges of a bulk crystal in our DFT code, 2 runs (2 to 16 atoms): 4 to 13 s each on 16 vCPUs (AMD EPYC, Intel Xeon).", "r²SCAN+rVV10 relaxation of a slab in our DFT code, 3 runs (48 to 120 atoms): 67 to 793 s each on 16 vCPUs (Intel Xeon).", "r²SCAN+rVV10 single point of a slab in our DFT code, 3 runs (48 to 120 atoms): 31 to 149 s each on 16 vCPUs (Intel Xeon)."]}